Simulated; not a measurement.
{"formula": "YRh4In3", "space_group": "P4/mmm", "property": "orbital make-up of the electronic states", "method": {"name": "r²SCAN, with Löwdin's projections of the states", "program": "our DFT code", "known_error": "In our tests on 61 crystals, our DFT code and VASP agreed within 0.05 eV on a centre and 1 point on a share nine times in ten, but another choice of orbitals often changes a share by 10 to 60% of itself, and typically moves a centre by 0.1 eV, or by 0.3 for an early metal's d and 0.7 for a metal's p."}, "notes": ["Our DFT code projects the states on free atoms' orbitals, made orthogonal by Löwdin's method, and our own script averages over energy, so counts and shares are approximate.", "A shell's centre is the mean energy of the middle 80% of its filled states, over all its element's atoms, and its marks are the means around their 10% and 90% points. Its count includes its share of the bonds, so a formally empty shell has one too.", "Energies are from the Fermi level, and states are counted down to −12 eV, or −17 for Y 4d, In 5s and In 5p. A shell may have gaps between its marks, so its centre is a mean and needn't be a level. Weight in a distant band can pull a mark far out, and the centre too.", "Densities of states are of both spins, and are converged to about 5%, except beside narrow peaks and in dips. Those at the Fermi level are averaged over about 0.1 eV, so beside a steep edge they take in its tail.", "The rest of the states lies in shells that aren't named, such as most elements' outer s, or in no orbital, as between the atoms. Most metals' empty p shells aren't projected on, so their neighbours' counts and shares take in part of that weight.", "The d shell of Y is wide enough to take in part of the neighbours' states, so its weight in the filled states and at the Fermi level can be too high.", "These states are calculated without spin–orbit coupling, which would split In 5p."], "caution": "The crystal's structure or ground state is in some doubt; see the notes after the results.", "values": {"filled_shells": {"Y 4d": {"electrons_per_atom": 2.1, "centre_eV": -3.07, "lower_mark_eV": -6.1, "upper_mark_eV": -1.1}, "Rh 4d": {"electrons_per_atom": 8.5, "centre_eV": -2.49, "lower_mark_eV": -4.1, "upper_mark_eV": -1.3}, "In 5s": {"electrons_per_atom": 1.0, "centre_eV": -6.77, "lower_mark_eV": -8.7, "upper_mark_eV": -3.6}, "In 5p": {"electrons_per_atom": 2.0, "centre_eV": -3.72, "lower_mark_eV": -7.1, "upper_mark_eV": -1.3}}, "states_at_the_fermi_level_per_eV_per_atom": 0.23, "mean_states_per_eV_per_atom_in_ranges_from_the_fermi_level": {"−1.5 to 0 eV": 0.54, "−0.3 to 0 eV": 0.24, "0 to 0.3 eV": 0.32, "0 to 1.5 eV": 0.47}, "shares_at_the_fermi_level_percent": {"Rh 4d": 57, "In 5p": 25, "Y 4d": 6, "In 5s": 4, "the rest": 8}, "states_at_the_fermi_level_per_eV_per_atom_of_its_element": {"Y 4d": 0.12, "Rh 4d": 0.27, "In 5s": 0.027, "In 5p": 0.15}}, "structure": {"cell": {"a": 4.516, "c": 6.74}, "sites": [["Y", "1a", 0, 0, 0], ["Rh", "4i", 0, 0.5, 0.2624], ["In", "1b", 0, 0, 0.5], ["In", "1c", 0.5, 0.5, 0], ["In", "1d", 0.5, 0.5, 0.5]], "relaxed_in": "r²SCAN", "starting_structure": "a guess, made by putting other elements into another crystal's structure, and relaxing or resizing it with learned potentials"}, "ground_state": {"method": "r²SCAN", "program": "our DFT code", "energy_above_hull_meV_per_atom": 0, "magnetic_order": "none"}, "notes_on_the_results": {"notes": ["Within 1.5 eV of the Fermi level the density of states, per eV and atom and averaged over about 0.1 eV, is highest (1.95) at the lower end of that range. Within 1.5 eV of the Fermi level it is lowest (0.22) at −0.35 eV.", "The remaining notes are on the crystal's structure and ground state.", "Learned potentials relaxed some other structures of this formula and put them higher, and DFT didn't calculate them, so one may still be lower."]}, "run_times": {"this_property": ["Our DFT code, r²SCAN single point with density of states (8 atoms, 384 k-points, 2,250-point k-mesh for the density of states): 13 s on 16 vCPUs (AMD EPYC)."]}}